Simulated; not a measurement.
{"formula": "KRaPS4", "space_group": "Pnma", "property": "orbital make-up of the electronic states", "method": {"name": "r²SCAN+rVV10, with Löwdin's projections of the states", "program": "our DFT code", "known_error": "In our tests on 61 crystals, our DFT code and VASP agreed within 0.05 eV on a centre and 1 point on a share nine times in ten, but another choice of orbitals often changes a share by 10 to 60% of itself, and typically moves a centre by 0.1 eV, or by 0.3 for an early metal's d and 0.7 for a metal's p."}, "notes": ["Our DFT code projects the states on free atoms' orbitals, made orthogonal by Löwdin's method, and our own script averages over energy, so counts and shares are approximate.", "A shell's centre is the mean energy of the middle 80% of its filled states, over all its element's atoms, and its marks are the means around their 10% and 90% points. Its count includes its share of the bonds, so a formally empty shell has one too.", "Energies are from the valence-band top, and states are counted down to −17 eV. A shell may have gaps between its marks, so its centre is a mean and needn't be a level. Weight in a distant band can pull a mark far out, and the centre too.", "The shares of the highest filled and the lowest empty state are means over any states that are degenerate with them. Those within 0.3 eV can differ, since a flatter band nearby can outweigh that state.", "The empty d shell of Ra is projected on for the shares, and not for the counts.", "The d shell of Ra is wide enough to take in part of the neighbours' states, so its weight in the filled states can be too high.", "The values leave out spin–orbit coupling.", "The remaining notes are on the crystal's structure and ground state.", "Nearly all the compounds of Ra from which the hull is built are copies of like elements' compounds, so a missing competing phase is likelier than usual.", "The gap in r²SCAN+rVV10 is typically 20 to 30% too narrow, by our tests."], "caution": "Some of these results are doubtful; see the notes after them.", "values": {"filled_shells": {"K 3p": {"electrons_per_atom": 6.0, "centre_eV": -13.32, "lower_mark_eV": -13.4, "upper_mark_eV": -13.2}, "P 3p": {"electrons_per_atom": 2.8, "centre_eV": null, "lower_mark_eV": null, "upper_mark_eV": -4.4}, "S 3p": {"electrons_per_atom": 4.9, "centre_eV": -1.99, "lower_mark_eV": -5.5, "upper_mark_eV": -0.5}}, "shares_within_0.3_eV_of_the_valence_band_top_percent": {"S 3p": 97, "Ra 6d": 1, "the rest": 2}, "shares_within_0.3_eV_of_the_conduction_band_bottom_percent": {"S 3p": 40, "Ra 6d": 10, "P 3p": 1, "the rest": 50}, "shares_of_the_highest_filled_state_percent": {"S 3p": 98, "Ra 6d": 1, "the rest": 1}, "shares_of_the_lowest_empty_state_percent": {"S 3p": 39, "Ra 6d": 10, "the rest": 51}}, "structure": {"cell": {"a": 12.047, "b": 6.735, "c": 10.011}, "sites": [["K", "4c", 0.123, 0.25, 0.1726], ["Ra", "4c", 0.1409, 0.25, 0.6163], ["P", "4c", 0.3165, 0.25, 0.8992], ["S", "4c", 0.4119, 0.25, 0.0704], ["S", "4c", 0.4088, 0.25, 0.7272], ["S", "8d", 0.2175, 0.0044, 0.897]], "relaxed_in": "r²SCAN+rVV10", "starting_structure": "a guess, made by putting other elements into another crystal's structure, with its cell estimated from like compounds, by learned potentials and a fit to DFT's volumes"}, "ground_state": {"method": "r²SCAN+rVV10", "program": "our DFT code", "energy_above_hull_meV_per_atom": 6, "magnetic_order": "none"}, "notes_on_the_results": {"notes": ["Part of P 3p lies far down, among the s bands, which pull its lower mark down to −12.7 eV, and can pull its centre too, which comes out at −7.58 eV, so neither is given as a value.", "The highest energy at which K 3p holds most of the states is −13.25 eV, and the next band begins 0.45 eV above that.", "The rest of the states lies in shells that aren't named, such as most elements' outer s, or in no orbital, as between the atoms. At the conduction-band bottom it is so large that the named shells are a poor description. Most metals' empty p shells aren't projected on, so their neighbours' counts and shares take in part of that weight."]}, "run_times": {"this_property": ["Our DFT code, r²SCAN+rVV10 single point with density of states, 2 runs (28 atoms, 36 k-points, 270-point k-mesh for the density of states): 76 s to 2.0 min each on 16 vCPUs (Intel Xeon).", "Of these, the runs added for the analysis of the shells (methods run: r²SCAN+rVV10) used 20 vCPU-minutes.", "Of these, the runs added for the analysis of the band edges (methods run: r²SCAN+rVV10) used 33 vCPU-minutes.", "A calculation may also rest on runs that weren't added for it."]}}